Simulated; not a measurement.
{"film": "amorphous InGaZnO₄ of low density (4.75 g/cm³)", "defect": "one H in an oxygen vacancy", "series": "Single H atoms in oxygen vacancies in amorphous InGaZnO₄ of low density (4.75 g/cm³), from site to site", "method": "Plane-wave PAW DFT in our DFT code, at the one k-point (¼, ¼, ¼) and at the film's own fixed lattice. r²SCAN found the structures, with the middle of a smooth cutoff at 330 eV in the searches and then at 540 eV. HSE06, DD-PBE0 and HISS are single points at those structures, at 510 eV. DD-PBE0 has 1/ε∞ = 0.337 of exact exchange, by the film's calculated ε∞, and HISS is a double range-separated hybrid. An even number of electrons was relaxed without spin, and then tested for a lower magnetic state in r²SCAN, but in the hybrids only at saddles with a narrow gap. \"HSE06, relaxed\" is no single point, but has each structure converged again in HSE06. At each charge DFT relaxed starting structures about the site, and for a full shell that stayed there a learned potential proposed more. The lowest form at the site was taken, which needn't be the lowest in the cell. Where hops were searched, it then settled, step by step, into any lower minimum that it reaches with its electrons kept, either over less than 0.2 eV or, if that minimum is no hop away, by a way no higher than its lowest hop. Values are for the settled form unless they say otherwise. Only forms with the H on metal were searched, and a hydroxyl beside trapped electrons may lie lower. Further electrons count as the defect's if a metal within 4.2 Å of the H has a good share of them, so their trap may be a new bond beside it. Some starts at −1 moved metals or an O by 1 to 3 Å to make room for one, and how fast such a form arises is unknown. The learned potential followed up only the first round of those starts, and only where that gave a new or lower form. A hop moves an O or H by over 1.5 Å to another site, or changes what an H is bonded to. It keeps any trapped electrons at every minimum and saddle on its way, and in r²SCAN has a barrier back of at least 0.15 eV. Its barrier is r²SCAN's highest saddle over the start, with no zero-point energy or correction for images. Where it has several, those within 0.1 eV of that one were tested too, and some lower ones, as where its prefactor is large. Its rate adds the waiting time over any of them that lengthens the wait by a quarter or more in some method. An untested one may still be the slowest. A rate is along that one way, and counts no time in any minimum but the start. A hop's end may fall further. A single hop may be undone, so these aren't the activation energies of diffusion. Climbing-image nudged elastic bands (NEBs) ran towards the likeliest neighbouring minima. A saddle was sought at each hump, and any that converged was relaxed down both sides, until saddles, or NEBs with no hump, joined the two ends, or a few rounds had run. The lowest hops found are given, with each sort of end in turn. Rates are from harmonic transition-state theory with quantum modes and no thermal expansion, times Skodje and Truhlar's tunnelling factor for a parabolic barrier. A prefactor is one saddle's rate divided by exp(−barrier/kT), so it includes the zero-point energy, which the barrier leaves out. Every method's rate has r²SCAN's prefactor, in which any other mode within 15 cm⁻¹ of zero counts as 15. The modes are the whole cell's, at the lower cutoff. Structures and charges are r²SCAN's. In, Ga and Zn count as bonded to O within 2.65, 2.35 and 2.5 Å, and to H within 2.45, 2.2 and 2.25. A bond to O is broken or made if it passes that by 0.15 Å on both sides. Coordinates are in Å from the O, the vacant site, the H or the middle of two H.", "film's_making": "The film is modelled by 8 cubic, periodic and stoichiometric cells of 168 atoms, with no surface and no hydrogen of their own. A learned potential cooled each from a melt, at 10 K/ps from 1,900 to 700 K, in a swollen box that it then released, which left it less dense, with wider voids. r²SCAN relaxed the cells to zero pressure, though a cube keeps a shear stress of about 1 GPa, and aged them: it put a vacancy (neutral, and +2) or a proton at each O, or a hydride beside each metal atom, relaxed, undid that and relaxed again, and kept any form that was over 0.04 eV lower with no O–O or metal–metal bond. A wider search can still find lower ones. A sputtered or ALD film isn't made so, and its structure may differ.", "known_errors": "At 34 sites r²SCAN's search was repeated with twice the effort and another seed. Of their 50 lowest barriers, 37 stayed within 0.05 eV. The rest moved by a median of 24%, and three several-fold, mostly as the defect began in another form. At the full cutoff and with opposite finite differences, 12 hops' r²SCAN prefactors moved by 0.08 of a decade (root mean square; 20%), but the harmonic approximation itself wasn't tested. Converged again in cells eight times as large, in r²SCAN at the lower cutoff, 61 barriers moved by 0.10 eV (root mean square; 12% of their mean), and most where the defect rearranges the film widely. Nine more had saddles whose filled level lay over r²SCAN's conduction edge or within 0.3 eV of it, and at least four of those ionised. Even with their electrons kept at the defect, the nine fell by 25% on average (17% in HSE06 at those structures), and two by over 75%. At the same structures, 31 r²SCAN barriers differed in VASP by 0.05 eV (root mean square; 6%). Against the RPA at the same structures, 36 barriers of defects with H were on average 12% lower in r²SCAN, and 7 to 8% in HSE06 and DD-PBE0, while HISS's scattered by 12%. For 24 of bare vacancies, the root mean square difference was 5% in HSE06 and DD-PBE0, 10% in r²SCAN and 14% in HISS.", "lab_check": "We found no measured barrier or rate that is known to be this defect's, so these values are unchecked. Models of films' anneals and transistors' drift that were built on like calculations have missed their tests against measurements.", "cell": {"atoms": "In24 Ga24 Zn24 O96", "side_Å": 13.84, "film's_density_g/cm³": 4.75}, "site": "cell 6, site 102 (In2GaZn), an O that was chosen at random, apart from its cell's others", "charges": [{"charge": "+1", "start": {"vacant_O_site_in_the_perfect_film": {"its_metals_(and_how_many_O_each_has)": "Ga at 1.88 Å (4 O), Zn at 2.01 Å (5 O), In at 2.26 Å (6 O), In at 2.45 Å (5 O)", "Bader_charge_e": -1.31, "electron's_potential_energy_over_the_mean_at_O_eV": -0.12}, "hydrogen_is": "H on metal", "hydrogen": [{"nearest_O_Å": 2.477, "its_metals": "Ga at 1.58 Å (3 O), Zn at 2.11 Å (4 O)", "Bader_charge_e": -0.42}]}, "search": "52 relaxations at neighbouring places, 36 NEBs and 58 saddles", "ionising": "It can give electrons to the conduction band, as it becomes a hydroxyl. In r²SCAN the lowest such way found has its top 2.23 eV over the start. That is only an upper bound, and has no rate, since the band lies well over its true edge at this k-point.", "hops": [{"hop": "H moves among the metals", "saddles_on_the_way": 2, "at_the_highest": "a rearrangement on the way", "H_moves_Å": [1.59], "film's_change": {"furthest_move": "Zn by 1.98 Å", "move_over_0.5_Å": "2 Zn, 4 O and 1 Ga", "bonds_broken": "1 Ga–O and 4 Zn–O", "bonds_made": "4 Ga–O and 2 Zn–O"}, "saddle": {"its_unstable_mode_moves_most": "H", "hydrogen": [{"nearest_O_Å": 2.4, "its_metals": "Ga at 1.91 Å (4 O), In at 2.21 Å (5 O)", "Bader_charge_e": -0.5}], "atoms_within_3.5_Å_of_the_moving_H_xyz": "H 0.00 0.00 0.00; Ga 1.18 1.34 -0.69; In -1.79 -0.99 -0.84; O -0.68 2.30 -0.15; Zn -0.87 1.53 1.73; In -0.16 -1.50 2.20; O 1.73 0.21 -2.05; O 2.64 0.95 0.48; O -1.61 -2.19 0.89; O 0.39 0.55 2.87; O 1.85 -1.57 1.79; O -0.65 -1.61 -2.51; O -2.26 0.67 -2.02; Zn 2.83 -1.76 0.21; Ga -1.57 2.43 -1.85", "imaginary_wavenumber_cm⁻¹": 141}, "end": {"hydrogen_is": "H on metal", "hydrogen": [{"nearest_O_Å": 2.518, "its_metals": "Zn at 1.77 Å (4 O), In at 2.08 Å (5 O), In at 2.12 Å (4 O)", "Bader_charge_e": -0.49}]}, "end_over_the_start_eV": {"r²SCAN": 0.51, "HSE06": 0.61, "DD-PBE0": 0.73, "HISS": 0.8, "HSE06, relaxed": 0.61}, "barrier_eV": {"r²SCAN": 0.92, "HSE06": 1.03, "DD-PBE0": 1.16, "HISS": 1.26, "HSE06, relaxed": 1.03}, "barrier's_range_across_methods": {"eV": 0.34, "percent_of_their_mean": 31}, "zero-point_change_eV": -0.1, "rates": {"100 °C": {"prefactor_THz": 820.0, "log10_of_the_rate_per_second": {"r²SCAN": 2.4, "HSE06": 1.0, "DD-PBE0": -0.8, "HISS": -2.1, "HSE06, relaxed": 1.0}, "range_in_decades": 4.5, "H's_rate_over_D's": 1.6}, "250 °C": {"prefactor_THz": 470.0, "log10_of_the_rate_per_second": {"r²SCAN": 5.8, "HSE06": 4.8, "DD-PBE0": 3.5, "HISS": 2.5, "HSE06, relaxed": 4.8}, "range_in_decades": 3.2, "H's_rate_over_D's": 1.3}, "400 °C": {"prefactor_THz": 370.0, "log10_of_the_rate_per_second": {"r²SCAN": 7.6, "HSE06": 6.9, "DD-PBE0": 5.9, "HISS": 5.1, "HSE06, relaxed": 6.8}, "range_in_decades": 2.5, "H's_rate_over_D's": 1.2}}}, {"hop": "from H on metal to a hydroxyl", "saddles_on_the_way": 2, "H_moves_Å": [3.44], "film's_change": {"furthest_move": "Zn by 1.97 Å", "move_over_0.5_Å": "1 Zn and 2 O", "bonds_broken": "3 Zn–O", "bonds_made": "2 Ga–O and 2 Zn–O"}, "saddle": {"its_unstable_mode_moves_most": "H", "hydrogen": [{"nearest_O_Å": 1.285, "next_O_Å": 2.82, "between_those_O_Å": 3.68, "nearest_O's_metals": "Ga at 1.89 Å (4 O), Zn at 2.13 Å (4 O), In at 2.22 Å (5 O)", "Bader_charge_e": 0.08}], "atoms_within_3.5_Å_of_the_moving_H_xyz": "H 0.00 0.00 0.00; O -1.16 0.55 0.09; Ga 1.71 -0.42 -0.43; Zn -0.68 -0.20 2.02; Ga -1.61 0.64 -1.74; O 2.15 1.15 -1.43; In -0.94 2.67 0.72; O -0.41 0.47 -3.16; O -0.82 1.70 2.63; O -2.31 -1.10 -2.00; O 2.27 -1.83 -1.56; O -0.91 2.87 -1.43; O 0.60 -1.21 3.07; O 3.23 -0.60 0.69; O 1.04 3.03 1.18; In -1.90 -2.74 -0.79", "imaginary_wavenumber_cm⁻¹": 1216}, "end": {"hydrogen_is": "a hydroxyl", "hydrogen": [{"nearest_O_Å": 0.966, "next_O_Å": 2.68, "between_those_O_Å": 2.77, "nearest_O's_metals": "Ga at 1.91 Å (5 O), In at 2.24 Å (5 O), Zn at 2.49 Å (4 O)", "Bader_charge_e": 0.58}], "trapped_electrons": {"of_the_highest_filled_level": "Ga with 3 O has 23% (and gains 0.73 e), Zn with 4 O has 18% (and gains 0.43 e)", "closest_of_those_metals": "Ga–Zn at 2.73 Å, against 3.20 in the perfect film"}}, "end_over_the_start_eV": {"r²SCAN": 0.69, "HSE06": 0.77, "DD-PBE0": 0.9, "HISS": 1.01}, "barrier_eV": {"r²SCAN": 1.32, "HSE06": 1.44, "DD-PBE0": 1.55, "HISS": 1.66, "HSE06, relaxed": 1.43}, "barrier's_range_across_methods": {"eV": 0.35, "percent_of_their_mean": 24}, "zero-point_change_eV": -0.09, "rates": {"100 °C": {"prefactor_THz": 2900.0, "log10_of_the_rate_per_second": {"r²SCAN": -2.3, "HSE06": -3.9, "DD-PBE0": -5.4, "HISS": -7.0, "HSE06, relaxed": -3.9}, "range_in_decades": 4.7, "H's_rate_over_D's": 3.9}, "250 °C": {"prefactor_THz": 980.0, "log10_of_the_rate_per_second": {"r²SCAN": 2.3, "HSE06": 1.2, "DD-PBE0": 0.1, "HISS": -1.0, "HSE06, relaxed": 1.2}, "range_in_decades": 3.4, "H's_rate_over_D's": 2.3}, "400 °C": {"prefactor_THz": 640.0, "log10_of_the_rate_per_second": {"r²SCAN": 5.0, "HSE06": 4.0, "DD-PBE0": 3.2, "HISS": 2.3, "HSE06, relaxed": 4.1}, "range_in_decades": 2.6, "H's_rate_over_D's": 1.9}}, "notes": ["At the end, relaxing in HSE06 led to another structure, with a move of 0.6 Å, so that has no value."]}, {"hop": "from H on metal to a hydroxyl", "saddles_on_the_way": 2, "H_moves_Å": [3.91], "film's_change": {"furthest_move": "Zn by 1.99 Å", "move_over_0.5_Å": "2 Zn and 4 O", "bonds_broken": "1 In–O and 4 Zn–O", "bonds_made": "1 Ga–O and 3 Zn–O"}, "saddle": {"its_unstable_mode_moves_most": "H", "hydrogen": [{"nearest_O_Å": 1.41, "next_O_Å": 2.54, "between_those_O_Å": 2.67, "nearest_O's_metals": "Zn at 1.99 Å (4 O), In at 2.10 Å (4 O), In at 2.36 Å (5 O)", "its_metals": "Ga at 1.77 Å (3 O)", "Bader_charge_e": -0.03}], "atoms_within_3.5_Å_of_the_moving_H_xyz": "H 0.00 0.00 0.00; O 0.63 -1.09 0.64; Ga 0.65 1.28 -1.04; In -1.15 -1.41 1.71; O -0.46 0.57 2.43; O 2.24 1.25 0.05; Zn -1.68 1.57 1.14; Zn 2.01 -1.44 -0.75; O 1.29 -0.05 -2.25; In 1.58 0.61 1.97; O -2.59 -2.04 0.36; O -2.35 2.42 -0.54; In -2.93 -1.04 -1.45", "imaginary_wavenumber_cm⁻¹": 1313}, "end": {"hydrogen_is": "a hydroxyl", "hydrogen": [{"nearest_O_Å": 0.966, "next_O_Å": 2.52, "between_those_O_Å": 2.89, "nearest_O's_metals": "Zn at 2.01 Å (5 O), In at 2.14 Å (4 O)", "Bader_charge_e": 0.58}], "trapped_electrons": {"of_the_highest_filled_level": "Ga with 3 O has 20% (and gains 0.68 e), Zn with 3 O has 18% (and gains 0.49 e)", "closest_of_those_metals": "Ga–Zn at 2.61 Å, against 3.20 in the perfect film"}}, "end_over_the_start_eV": {"r²SCAN": 0.12, "HSE06": 0.11, "DD-PBE0": 0.19, "HISS": 0.24, "HSE06, relaxed": 0.09}, "barrier_eV": {"r²SCAN": 1.6, "HSE06": 1.75, "DD-PBE0": 1.88, "HISS": 2.02, "HSE06, relaxed": 1.75}, "barrier's_range_across_methods": {"eV": 0.42, "percent_of_their_mean": 23}, "zero-point_change_eV": -0.06, "rates": {"100 °C": {"prefactor_THz": 890.0, "log10_of_the_rate_per_second": {"r²SCAN": -6.7, "HSE06": -8.7, "DD-PBE0": -10.4, "HISS": -12.3, "HSE06, relaxed": -8.7}, "range_in_decades": 5.6, "H's_rate_over_D's": 4.2}, "250 °C": {"prefactor_THz": 280.0, "log10_of_the_rate_per_second": {"r²SCAN": -1.0, "HSE06": -2.4, "DD-PBE0": -3.6, "HISS": -5.0, "HSE06, relaxed": -2.4}, "range_in_decades": 4.0, "H's_rate_over_D's": 2.3}, "400 °C": {"prefactor_THz": 190.0, "log10_of_the_rate_per_second": {"r²SCAN": 2.3, "HSE06": 1.2, "DD-PBE0": 0.2, "HISS": -0.8, "HSE06, relaxed": 1.1}, "range_in_decades": 3.1, "H's_rate_over_D's": 1.9}}}], "notes": ["The search ended while the defect was still finding lower forms, so few of this one's hops were tried."]}], "note_on_the_runs": "A run of rough relaxations has up to four, with the time of all and the steps of the longest.", "run_times": ["rough r²SCAN relaxations of a search, in our DFT code, 9 runs (168 atoms): 339 to 702 s each on 8 vCPUs (AMD EPYC).", "rough r²SCAN bands, with their saddles and descents, in our DFT code, 36 runs (168 atoms): 347 to 2,220 s each on 8 vCPUs (AMD EPYC, AMD EPYC 9755, Intel Xeon).", "rough r²SCAN relaxations of a search, in our DFT code, 8 runs (168 atoms): 556 to 2,643 s each on 4 vCPUs (AMD EPYC, AMD EPYC 9755, Intel Xeon).", "r²SCAN saddle search and single point, in our DFT code, 4 runs (168 atoms): 331 to 456 s each on 8 vCPUs (AMD EPYC, AMD EPYC 9755).", "single points in HSE06, DD-PBE0, HISS, with the search for lower states, in our DFT code, 2 runs (168 atoms): 47 to 53 s each on one H100.", "HSE06 saddle search and single point, in our DFT code (168 atoms): 35 s on one H100.", "r²SCAN relaxation and single point, in our DFT code, 3 runs (168 atoms): 314 to 799 s each on 8 vCPUs (AMD EPYC, Intel Xeon).", "HSE06 relaxation and single point, in our DFT code (168 atoms): 36 s on one H100.", "the whole cell's rough r²SCAN force constants, by finite differences, in our DFT code, 2 runs (168 atoms): 235 to 241 s each on one H100.", "single points in HSE06, DD-PBE0, HISS, with the search for lower states, in our DFT code, 4 runs (168 atoms): 50 to 73 s each on one H200.", "HSE06 saddle search and single point, in our DFT code, 2 runs (168 atoms): 40 s each on one H200.", "HSE06 relaxation and single point, in our DFT code, 2 runs (168 atoms): 31 to 36 s each on one H200.", "the whole cell's rough r²SCAN force constants, by finite differences, in our DFT code, 2 runs (168 atoms): 223 to 235 s each on one H200."]}